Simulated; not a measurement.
{"material": "P4bm Ba₂TiSi₂O₈(100) on Fd-3m C(111)", "family": "junctions of semiconductors and insulators", "design": {"substrate": "C", "film": "Ba2TiSi2O8", "fit": 1}, "method": "One abrupt interface between two stoichiometric slabs in vacuum, at 0 K, with the film strained to the substrate. Indices are on the axes of each space group's standard setting. Each crystal was relaxed beforehand in r²SCAN+rVV10 in VASP. The learned potential PET-MAD ranked its faces and endings, and with D3 chose the arrangement, and but for magnetic metals and some other magnets set the film's thinning and inner displacements and each slab's far face, which DFT holds as they are. r²SCAN+rVV10 in our DFT code (PAW, 480 eV, dipole correction) relaxed up to 6 Å on each side of the interface, and the same atoms of each slab alone, for up to three pairs of endings. The values are those of the pair with the highest work of separation less the cost of its two cuts, which is the potential's less what the bare slabs gain in DFT. That pair's bare substrate is then looked up in a table, made once beforehand, of the slabs that this library's calculations relaxed for the same cut of that face. The lowest in the same cell and on the same k-mesh is taken, unless one on another mesh, or in a smaller cell that tiles this one, is clearly lower. Any with more paired anions is passed over. The table's slab is run as it stands, in this cell and on this k-mesh, and here it's 2.30 J/m² lower than the search's own. So the work of separation, the substrate's bare levels and the dipole are that slab's. The bare film is the search's own, and may not be its lowest. The film is then joined to that slab again, as it is wherever under 0.5 J/m² of work is left, or under 1.1 where only the bare slab has rebuilt diamond's (111) face. On that build the new cell ends 1.02 J/m² below the first, so it's reported, and its positions from the learned potential are that placing's. The single points of both bare slabs are then that build's too, as are the bulk runs that line the slabs up. HSE06's edges are from an earlier build, and keep the places that they have there against the middle of r²SCAN+rVV10's gap. Band edges are those of the unstrained bulk crystals in HSE06, plus any spin–orbit shift, lined up by the atoms' potentials in each slab's middle, and followed to the interface along any field there. The spin–orbit shifts of Ba₂TiSi₂O₈ are from r²SCAN in VASP.", "check_against_measurements": {"summary": "The valence offsets were compared with published measurements on 103 pairs, whatever face was measured, and the conduction offsets on 40, many of them derived from measured gaps. They were 0.91 and 0.93 eV off (root mean square). Half of the valence offsets were within 0.38 eV, but 19 missed by over 1 eV, and the worst by 3.9 eV. Sorted afterwards, those with a face that is said to be made neutral by a partly filled plane, or with a warning of a field, did no better than predicting no change, and those with a gap of over 6 eV were about 1.2 eV off. The work and the dipole are unchecked. About a fifth of the library was added after this comparison: most of its magnets, ordered alloys and semimetals, every crystal of over 24 atoms, and those with Pr, Nd or a noble gas.", "properties": {"valence offset": {"bar": "missed, with a mean error in a change of 0.92 eV, against a bar of 0.35 and 1.76 for predicting no change", "least_change_taken_as_resolved": "0.95 eV"}, "conduction offset": {"bar": "missed, with a mean error in a change of 0.70 eV, against a bar of 0.35 and 1.42 for predicting no change", "least_change_taken_as_resolved": "0.95 eV"}}}, "known_limit": "Our DFT code often warns that a k-mesh, which is shifted off Γ, lacks the crystal's symmetry. For 107 bulk crystals with that warning, the HSE06 gaps were within 0.1 eV of VASP's. Its effect on the slabs is untested.", "warnings": ["Only those faces of Ba₂TiSi₂O₈ that have small cells were tried, so it may have one of lower energy.", "Nothing tests how far the two crystals would react in time, or whether this interface could be grown. Other faces, endings or oxygen contents can give very different values."], "caution": "Some of these results are doubtful; see the notes after them.", "substrate": {"formula": "C", "space_group": "Fd-3m", "lattice_lengths_A": [3.559, 3.559, 3.559], "face": "(111)", "cells_in_the_ending": 1, "outer_planes_before_relaxing": "C, C at 0.5 Å, C at 2.1 Å, C at 2.6 Å", "hse06_gap_eV": 5.3, "r2scan_rvv10_gap_without_spin_orbit_coupling_eV": 4.33, "spin_orbit_coupling_included": false, "bare_ionisation_energy_eV": null, "bare_electron_affinity_eV": null}, "film": {"formula": "Ba2TiSi2O8", "space_group": "P4bm", "lattice_lengths_A": [8.534, 8.534, 5.156], "face": "(100)", "cells_in_the_ending": 1, "outer_planes_before_relaxing": "O, Ba at 1.0 Å, SiO at 1.4 Å, O at 1.8 Å", "on_the_relaxed_bare_face": "each element's outermost atom lies at a depth of 0.0 Å for O, 0.7 Å for Ba, 1.3 Å for Si and 2.6 Å for Ti", "note": "The lattice lengths are the unstrained crystal's, and the bare levels the strained film's.", "hse06_gap_eV": 5.85, "r2scan_rvv10_gap_without_spin_orbit_coupling_eV": 4.4, "spin_orbit_coupling_included": true, "bare_ionisation_energy_eV": null, "bare_electron_affinity_eV": null}, "fit": "1 cell of Ba₂TiSi₂O₈(100) on 8 of C(111), with [001] along [10-1], in 43.9 Å² and 185 atoms; the film is strained by +2.1% and −2.4% in the plane and −0.2% along its normal", "values": {"valence_offset_eV": null, "conduction_offset_eV": null, "work_of_separation_J_per_m2": null, "shortest_distance_across_A": 2.82, "interface_dipole_eV": null, "alignment": null}, "standard_errors": {}, "definitions": {"valence_offset_eV": "The film's valence edge less the substrate's.", "conduction_offset_eV": "The film's conduction edge less the substrate's.", "work_of_separation_J_per_m2": "The energy to part the interface into two relaxed slabs, with the film still strained.", "shortest_distance_across_A": "The shortest distance between an atom of the substrate and one of the film.", "interface_dipole_eV": "How far joining raises the film's levels against the substrate's, from where a common vacuum level puts them."}, "search": ["C ends, before relaxing and in one cell of its face, in C, C at 0.5 Å, C at 2.1 Å, C at 2.6 Å", "Ba₂TiSi₂O₈ ends, before relaxing and in one cell of its face, in O, Ba at 1.0 Å, SiO at 1.4 Å, O at 1.8 Å", "the far face of C, away from the interface, is capped with hydrogen, which the count of atoms includes"], "other_endings": [], "bonding": "shortest distance across 2.82 Å (O–C, the film's atom first); contacts within 1.17 times their covalent radii and 0.7 Å of both atoms' shortest: Ba–C 6.8 per nm² at 3.13–3.38 Å", "structure": {"cell_A": [[5.033, 0.0, 0.0], [0.0, 8.717, 0.0], [0.0, 0.0, 51.84]], "symbols": "C C C C C C C C C C C C C C H C C C C C C C C C C C C C C H C C C C C C C C C C C C C C H C C C C C C C C C C C C C C H C C C C C C C C C C C C C C H C C C C C C C C C C C C C C H C C C C C C C C C C C C C C H C C C C C C C C C C C C C C H O Ba Si O O Ti O O O O Si Ba O O Ba Si O O Ti O O O O Si Ba O O Ba Si O O Ti O O O O Si Ba O O Ba Si O O Ti O O O O Si Ba O O Ba Si O O Ti O O O O Si Ba O", "substrate_atoms": 120, "positions_from_the_learned_potential_A": [[1.26, 0.73, 7.89], [0.0, 1.45, 8.38], [0.0, 1.45, 9.92], [0.0, 8.72, 10.43], [0.0, 0.0, 11.97], [1.26, 0.73, 12.48], [1.26, 0.73, 14.02], [0.0, 1.45, 14.54], [0.0, 1.45, 16.08], [0.0, 0.0, 16.59], [5.03, 0.0, 18.07], [1.2, 0.76, 18.64], [1.88, 0.37, 20.89], [0.69, 1.05, 20.18], [1.26, 0.73, 6.79], [3.78, 0.73, 7.89], [2.52, 1.45, 8.38], [2.52, 1.45, 9.92], [2.52, 8.72, 10.43], [2.52, 0.0, 11.97], [3.77, 0.73, 12.48], [3.77, 0.73, 14.02], [2.52, 1.45, 14.54], [2.52, 1.45, 16.08], [2.52, 0.0, 16.59], [2.52, 8.72, 18.23], [3.82, 0.7, 18.67], [4.3, 0.42, 20.19], [3.11, 1.11, 20.89], [3.78, 0.73, 6.79], [2.52, 2.91, 7.89], [1.26, 3.63, 8.38], [1.26, 3.63, 9.92], [1.26, 2.18, 10.43], [1.26, 2.18, 11.97], [2.52, 2.91, 12.48], [2.52, 2.91, 14.02], [1.26, 3.63, 14.54], [1.26, 3.63, 16.08], [1.26, 2.18, 16.59], [1.26, 2.18, 18.07], [2.46, 2.94, 18.65], [3.14, 2.55, 20.89], [1.95, 3.23, 20.18], [2.52, 2.91, 6.79], [1.26, 5.08, 7.89], [0.0, 5.81, 8.38], [0.0, 5.81, 9.92], [0.0, 4.36, 10.43], [0.0, 4.36, 11.97], [1.26, 5.09, 12.48], [1.26, 5.09, 14.02], [0.0, 5.81, 14.54], [0.0, 5.81, 16.08], [0.0, 4.36, 16.59], [0.0, 4.36, 18.23], [1.31, 5.06, 18.67], [1.78, 4.78, 20.2], [0.59, 5.47, 20.89], [1.26, 5.08, 6.79], [0.0, 2.91, 7.89], [3.78, 3.63, 8.38], [3.77, 3.63, 9.92], [3.78, 2.18, 10.43], [3.77, 2.18, 11.97], [0.0, 2.91, 12.48], [0.0, 2.91, 14.02], [3.77, 3.63, 14.54], [3.77, 3.63, 16.08], [3.77, 2.18, 16.59], [3.78, 2.18, 18.23], [0.05, 2.88, 18.67], [0.53, 2.6, 20.2], [4.37, 3.29, 20.89], [0.0, 2.91, 6.79], [3.78, 5.08, 7.89], [2.52, 5.81, 8.38], [2.52, 5.81, 9.92], [2.52, 4.36, 10.43], [2.52, 4.36, 11.97], [3.77, 5.09, 12.48], [3.77, 5.09, 14.02], [2.52, 5.81, 14.54], [2.52, 5.81, 16.08], [2.52, 4.36, 16.59], [2.52, 4.36, 18.07], [3.71, 5.12, 18.65], [4.4, 4.72, 20.89], [3.21, 5.41, 20.19], [3.78, 5.08, 6.79], [2.52, 7.26, 7.89], [1.26, 7.99, 8.38], [1.26, 7.99, 9.92], [1.26, 6.54, 10.43], [1.26, 6.54, 11.97], [2.52, 7.26, 12.48], [2.52, 7.26, 14.02], [1.26, 7.99, 14.54], [1.26, 7.99, 16.08], [1.26, 6.54, 16.59], [1.26, 6.54, 18.23], [2.57, 7.23, 18.67], [3.04, 6.96, 20.2], [1.85, 7.65, 20.89], [2.52, 7.26, 6.79], [0.0, 7.26, 7.89], [3.78, 7.99, 8.38], [3.77, 7.99, 9.92], [3.78, 6.54, 10.43], [3.77, 6.54, 11.97], [0.0, 7.26, 12.48], [0.0, 7.26, 14.02], [3.77, 7.99, 14.54], [3.77, 7.99, 16.08], [3.77, 6.54, 16.59], [3.77, 6.54, 18.07], [4.97, 7.3, 18.64], [0.62, 6.9, 20.89], [4.46, 7.59, 20.18], [0.0, 7.26, 6.79], [3.32, 6.09, 45.05], [0.33, 7.36, 44.33], [2.83, 5.24, 43.79], [1.25, 5.24, 43.58], [3.41, 3.72, 43.48], [2.99, 2.19, 42.46], [1.34, 2.14, 42.22], [3.47, 6.22, 42.49], [3.53, 0.26, 42.41], [1.32, 7.61, 41.71], [2.92, 7.59, 41.7], [0.44, 5.01, 41.17], [3.64, 2.84, 40.83], [3.54, 7.41, 40.19], [0.43, 0.65, 39.92], [2.97, 3.35, 39.43], [1.39, 3.33, 39.39], [3.63, 4.79, 39.04], [3.12, 6.6, 38.38], [1.42, 6.6, 38.38], [3.59, 2.24, 38.39], [3.64, 8.42, 37.73], [1.4, 1.15, 37.32], [2.99, 1.13, 37.3], [0.41, 3.75, 36.91], [3.66, 5.94, 36.62], [3.67, 1.58, 35.89], [0.41, 8.11, 35.61], [2.99, 5.49, 35.21], [1.4, 5.51, 35.19], [3.64, 4.06, 34.79], [3.12, 2.24, 34.13], [1.42, 2.24, 34.13], [3.58, 6.6, 34.13], [3.63, 0.43, 33.47], [1.4, 7.69, 33.06], [2.99, 7.71, 33.04], [0.4, 5.09, 32.65], [3.66, 2.91, 32.36], [3.66, 7.27, 31.63], [0.4, 0.73, 31.35], [2.99, 3.35, 30.95], [1.4, 3.33, 30.93], [3.63, 4.79, 30.52], [3.12, 6.6, 29.86], [1.42, 6.6, 29.86], [3.59, 2.24, 29.87], [3.64, 8.42, 29.21], [1.39, 1.16, 28.86], [2.97, 1.13, 28.83], [0.43, 3.82, 28.34], [3.55, 5.8, 28.06], [3.65, 1.65, 27.42], [0.44, 8.17, 27.1], [2.92, 5.62, 26.56], [1.32, 5.59, 26.54], [3.54, 4.24, 25.85], [3.0, 2.3, 25.79], [1.35, 2.36, 26.05], [3.46, 6.99, 25.77], [3.39, 0.78, 24.77], [1.24, 7.95, 24.68], [2.82, 7.96, 24.47], [0.31, 5.82, 23.95], [3.33, 7.12, 23.22]], "relaxed_positions_A": [[1.26, 0.73, 7.89], [0.0, 1.45, 8.38], [0.0, 1.45, 9.92], [0.0, 8.72, 10.43], [0.0, 0.0, 11.97], [1.26, 0.73, 12.48], [1.26, 0.73, 14.02], [0.0, 1.45, 14.54], [0.0, 1.45, 16.08], [0.0, 0.0, 16.59], [5.03, -0.0, 18.07], [1.19, 0.76, 18.64], [1.88, 0.37, 20.89], [0.69, 1.05, 20.19], [1.26, 0.73, 6.79], [3.78, 0.73, 7.89], [2.52, 1.45, 8.38], [2.52, 1.45, 9.92], [2.52, 8.72, 10.43], [2.52, 0.0, 11.97], [3.77, 0.73, 12.48], [3.77, 0.73, 14.02], [2.52, 1.45, 14.54], [2.52, 1.45, 16.08], [2.52, 0.0, 16.59], [2.52, 8.72, 18.23], [3.82, 0.7, 18.67], [4.3, 0.42, 20.2], [3.11, 1.1, 20.89], [3.78, 0.73, 6.79], [2.52, 2.91, 7.89], [1.26, 3.63, 8.38], [1.26, 3.63, 9.92], [1.26, 2.18, 10.43], [1.26, 2.18, 11.97], [2.52, 2.91, 12.48], [2.52, 2.91, 14.02], [1.26, 3.63, 14.54], [1.26, 3.63, 16.08], [1.26, 2.18, 16.59], [1.26, 2.18, 18.07], [2.45, 2.94, 18.64], [3.14, 2.54, 20.9], [1.95, 3.23, 20.18], [2.52, 2.91, 6.79], [1.26, 5.08, 7.89], [0.0, 5.81, 8.38], [0.0, 5.81, 9.92], [0.0, 4.36, 10.43], [0.0, 4.36, 11.97], [1.26, 5.09, 12.48], [1.26, 5.09, 14.02], [0.0, 5.81, 14.54], [0.0, 5.81, 16.08], [0.0, 4.36, 16.59], [0.0, 4.35, 18.23], [1.31, 5.05, 18.67], [1.78, 4.78, 20.19], [0.59, 5.47, 20.88], [1.26, 5.08, 6.79], [0.0, 2.91, 7.89], [3.78, 3.63, 8.38], [3.77, 3.63, 9.92], [3.78, 2.18, 10.43], [3.77, 2.18, 11.97], [0.0, 2.91, 12.48], [0.0, 2.91, 14.02], [3.77, 3.63, 14.54], [3.77, 3.63, 16.08], [3.77, 2.18, 16.59], [3.77, 2.18, 18.23], [0.05, 2.87, 18.67], [0.52, 2.6, 20.2], [4.37, 3.29, 20.9], [0.0, 2.91, 6.79], [3.78, 5.08, 7.89], [2.52, 5.81, 8.38], [2.52, 5.81, 9.92], [2.52, 4.36, 10.43], [2.52, 4.36, 11.97], [3.77, 5.09, 12.48], [3.77, 5.09, 14.02], [2.52, 5.81, 14.54], [2.52, 5.81, 16.08], [2.52, 4.36, 16.59], [2.52, 4.36, 18.07], [3.71, 5.12, 18.64], [4.39, 4.73, 20.88], [3.2, 5.41, 20.18], [3.78, 5.08, 6.79], [2.52, 7.26, 7.89], [1.26, 7.99, 8.38], [1.26, 7.99, 9.92], [1.26, 6.54, 10.43], [1.26, 6.54, 11.97], [2.52, 7.26, 12.48], [2.52, 7.26, 14.02], [1.26, 7.99, 14.54], [1.26, 7.99, 16.08], [1.26, 6.54, 16.59], [1.26, 6.54, 18.23], [2.56, 7.24, 18.67], [3.04, 6.96, 20.2], [1.86, 7.65, 20.88], [2.52, 7.26, 6.79], [0.0, 7.26, 7.89], [3.78, 7.99, 8.38], [3.77, 7.99, 9.92], [3.78, 6.54, 10.43], [3.77, 6.54, 11.97], [0.0, 7.26, 12.48], [0.0, 7.26, 14.02], [3.77, 7.99, 14.54], [3.77, 7.99, 16.08], [3.77, 6.54, 16.59], [3.77, 6.54, 18.07], [4.97, 7.3, 18.64], [0.62, 6.91, 20.88], [4.46, 7.59, 20.19], [0.0, 7.26, 6.79], [3.35, 6.06, 44.99], [0.35, 7.33, 44.27], [2.85, 5.21, 43.73], [1.27, 5.21, 43.52], [3.43, 3.69, 43.42], [3.02, 2.16, 42.4], [1.36, 2.11, 42.16], [3.49, 6.19, 42.43], [3.56, 0.23, 42.35], [1.35, 7.58, 41.65], [2.94, 7.56, 41.64], [0.47, 4.98, 41.11], [3.67, 2.81, 40.77], [3.57, 7.38, 40.13], [0.45, 0.62, 39.86], [2.99, 3.32, 39.37], [1.41, 3.3, 39.33], [3.65, 4.76, 38.98], [3.14, 6.57, 38.32], [1.45, 6.57, 38.32], [3.61, 2.21, 38.33], [3.66, 8.39, 37.67], [1.42, 1.12, 37.26], [3.01, 1.1, 37.24], [0.43, 3.73, 36.85], [3.69, 5.91, 36.56], [3.69, 1.55, 35.83], [0.43, 8.08, 35.55], [3.01, 5.46, 35.15], [1.42, 5.48, 35.13], [3.66, 4.03, 34.73], [3.15, 2.21, 34.07], [1.45, 2.22, 34.07], [3.61, 6.57, 34.07], [3.65, 0.4, 33.41], [1.42, 7.66, 33.0], [3.01, 7.68, 32.98], [0.43, 5.06, 32.59], [3.69, 2.88, 32.3], [3.69, 7.24, 31.57], [0.43, 0.7, 31.29], [3.01, 3.32, 30.89], [1.42, 3.3, 30.87], [3.65, 4.76, 30.46], [3.14, 6.57, 29.8], [1.45, 6.57, 29.8], [3.61, 2.21, 29.81], [3.66, 8.39, 29.15], [1.41, 1.13, 28.8], [2.99, 1.1, 28.77], [0.45, 3.79, 28.3], [3.59, 5.77, 28.01], [3.66, 1.62, 27.36], [0.46, 8.19, 26.98], [2.94, 5.59, 26.52], [1.35, 5.57, 26.54], [3.54, 4.2, 25.8], [3.02, 2.26, 25.72], [1.36, 2.32, 25.97], [3.49, 6.93, 25.7], [3.42, 0.73, 24.72], [1.29, 7.86, 24.56], [2.87, 7.91, 24.38], [0.31, 5.65, 23.99], [3.46, 7.11, 23.13]], "largest_force_eV_per_A": 0.098}, "notes_on_the_results": {"warnings": ["Alone, the slab of C has states deep in its gap, as a face that isn't fully reconstructed does. Its bare levels, the dipole and the work may therefore be far from a real surface's, and so may the line-up where the crystals hardly bond.", "The joined cell has next to no gap in r²SCAN, so the offsets depend on how the states there are filled.", "The comparison with measurements had each search's own bare slabs and joined cell, so it doesn't test a work that is found this way."], "why_null": "Values of bare_ionisation_energy_eV, bare_electron_affinity_eV, valence_offset_eV, conduction_offset_eV, work_of_separation_J_per_m2, interface_dipole_eV and alignment that aren't known to be sound are left out."}, "run_times": ["structure search with the learned potential PET-MAD and D3 (185 atoms): 720 s on 16 vCPUs (AMD EPYC).", "r²SCAN+rVV10 potentials and edges of a bulk crystal in our DFT code, 2 runs (2 to 26 atoms): 7 to 10 s each on 16 vCPUs (AMD EPYC).", "HSE06 band edges of a bulk crystal in our DFT code (2 atoms): 4 s on 16 vCPUs (AMD EPYC).", "HSE06 band edges of a bulk crystal in our DFT code (26 atoms): 10 s on 60 vCPUs (AMD EPYC).", "r²SCAN+rVV10 relaxation of a slab in our DFT code, 5 runs (65 to 185 atoms): 103 to 1,127 s each on 16 vCPUs (AMD EPYC, Intel Xeon).", "r²SCAN+rVV10 single point of a slab in our DFT code, 3 runs (65 to 185 atoms): 36 to 257 s each on 16 vCPUs (AMD EPYC, Intel Xeon).", "r²SCAN+rVV10 single point of the table's slab in our DFT code (120 atoms): 26 s on 16 vCPUs (AMD EPYC).", "r²SCAN+rVV10 single point of a slab in our DFT code, 2 runs (185 atoms): 102 to 186 s each on 16 vCPUs (AMD EPYC, Intel Xeon).", "r²SCAN+rVV10 single point of a slab in our DFT code, 2 runs (65 to 120 atoms): 60 to 153 s each on 8 vCPUs (AMD EPYC, Intel Xeon).", "potentials and band edges of a bulk crystal in our DFT code, in r²SCAN+rVV10, 2 runs (2 to 26 atoms): 4 to 9 s each on 16 vCPUs (Intel Xeon).", "search of a film's placings with the learned potential PET-MAD and D3 (185 atoms): 126 s on 16 vCPUs (AMD EPYC).", "r²SCAN+rVV10 relaxation of a slab in our DFT code (185 atoms): 1,570 s on 16 vCPUs (Intel Xeon).", "HSE06 band edges of C, at listed points and over the zone, in our DFT code (2 atoms): 6 s on 16 vCPUs (AMD EPYC).", "HSE06 band edges of Ba₂TiSi₂O₈, at listed points and over the zone, in our DFT code (26 atoms): 29 s on 16 vCPUs (AMD EPYC)."]}